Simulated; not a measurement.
{"subject": "Diffusion of Ru in place of Ni, with one Ni vacancy, along the (011) twin boundary of NiSi (MnP type)", "series": ["Vacancies, alone or with a guest, diffusing along the (011) twin boundary of NiSi (MnP type), in which the moving element changes", "Diffusion of Ru in place of Ni, with one Ni vacancy, along grain boundaries of NiSi (MnP type), in which the boundary changes"], "method": "Plane-wave PAW r²SCAN, at a cutoff of 480 eV, with no spin–orbit coupling, zero-point energy, tunnelling or entropy. The periodic cell has 160 sites and one defect, 8.3 Å from its images. Its size is fixed, as are the atoms at its second boundary, 14.4 Å away. The perfect crystal's cell has 96 sites, and meshes that are about as dense. A learned potential proposed the defect's forms and the hops between them, some of several atoms at once, within about 4.5 Å of the boundary. An optimiser of ours then relaxed on r²SCAN's forces the forms that might be lowest, and the forms and saddles of the lowest routes, aiming at 0.03 eV/Å, on 6 k-points and with a Gaussian smearing of 0.25 eV. Those runs had no spin. It passed by those of the host's hops that the potential, corrected by the case's DFT results, put about 0.3 eV or more under their route's top. Hops in which atoms pass from site to site in a ring round the cell, or that take an antisite about half its width from the rest of the defect, were left out. Each relaxed hop was traced from end to end, in steps that move no atom by more than about 1 Å, so a short one may have no points but its ends and its top. No frequencies were calculated. Each energy is a single point on 31 k-points, with a search for lower electronic states, extrapolated from a smearing of 0.15 eV. There the program solves a few k-points and interpolates to the rest, and the search's trials take a coarser mesh. The other methods are such single points on r²SCAN's deciding structures, on 31 k-points, scaled to their own volume of NiSi: PBEsol (360 eV, lengths × 0.9978) and RPBE (360 eV, lengths × 1.0162). Lengths, charges and moments are r²SCAN's. A route is a chain of hops that carries Ru on without end, at least partly along the named direction, and its migration barrier is its highest point over that defect's lowest form. A guest and its vacancy or extra atom travel together, within about half the cell's width, so routes on which they part are left out. Of the host's atoms only Ni was sent from site to site, so forms and routes with antisites weren't sought, though any that turned up count. They could raise or lower the barrier. Each migration barrier counts from the lowest state in its own cell, so where the boundary binds the mover it can have a higher one than the crystal and still carry more.", "known_errors": "In random cases without a gap, a second search, twice as hard and on another potential, changed the easiest direction's value by 0.03 eV on average (2% of the mean value), and by over 0.1 eV in 4 of 32, and the other direction's by 0.02 eV on average (1% of the mean value), and by over 0.1 eV in 3 of 32. In tests, mostly of metals' grain boundaries, a new search in a cell of about twice the area changed the easiest direction's value by 0.15 eV on average (8% of the mean value), and by over 0.1 eV in 7 of 12, and the other direction's by 0.13 eV on average (6% of the mean value), and by over 0.1 eV in 3 of 11. One ordered boundary or interface at 0 K isn't a real one, which is more disordered and has many routes. ", "lab_check": "Too few measurements could be compared to pass or fail our migration barriers in conducting compounds. The mean error of r²SCAN was 1.56 eV for 3 loosely measured activation energies of guests in films of TiN (205% of their size, with all of ours too high). Such measurements disagree widely, and a film may have open gaps between its grains.", "clean_boundary": {"method": "r²SCAN", "crystal": "MnP type", "disorientation_deg": 62.13, "energy_J_m2": 0.279, "excess_volume_A": 0.04, "work_of_separation_J_m2": 3.16, "roomiest_hole_radius_A": 1.95, "roomiest_hole_radius_in_the_bulk_A": 1.93, "repeat_in_coincidence_cells": 1, "found_by": "A search of 854 trials on interatomic potentials, ranked by the learned PET-MAD, varied the grains' slide, the boundary's number of atoms and its repeat, at the crystal's composition. r²SCAN relaxed the lowest candidates, and this is the lowest of those that ended soundly, or the simplest that ties with it."}, "in_the_perfect_crystal": [{"defect": "Ru in place of Ni, with one Ni vacancy", "searched": {"PET-MAD": {"starts": 44, "forms": 29, "paths": 62}, "r²SCAN": {"forms": 12, "paths": 2, "further_tops_looked_at": 3}}, "forms": [{"form": "A", "Ru": {"neighbours_A": {"Si": [2.31, 2.34, 2.37, 2.37, 2.39, 2.44], "Ni": [2.67, 2.7, 2.72, 2.79]}, "next_atom_beyond_those_A": 3.48, "Voronoi_volume_A3": 12.0, "from_the_nearest_Ni_site_A": 0.06, "Bader_charge_e": -1.1}, "emptiest_Ni_site_before_it_was_emptied": {"neighbours_A": {"Si": [2.26, 2.31, 2.31, 2.36, 2.39, 2.39], "Ni": [2.64, 2.64, 2.69, 2.69]}, "next_atom_beyond_those_A": 3.34, "Voronoi_volume_A3": 11.5}, "nearest_atom_to_that_site_now_A": 2.11, "Ru_to_that_A": 3.28, "over_the_lowest_form_eV": {"r²SCAN": 0.0}}, {"form": "B", "Ru": {"neighbours_A": {"Si": [2.31, 2.34, 2.35, 2.4, 2.42, 2.42], "Ni": [2.7, 2.7, 2.75, 2.75]}, "next_atom_beyond_those_A": 3.34, "Voronoi_volume_A3": 12.1, "from_the_nearest_Ni_site_A": 0.02, "Bader_charge_e": -1.08}, "emptiest_Ni_site_before_it_was_emptied": {"neighbours_A": {"Si": [2.26, 2.31, 2.31, 2.36, 2.39, 2.39], "Ni": [2.64, 2.64, 2.69, 2.69]}, "next_atom_beyond_those_A": 3.34, "Voronoi_volume_A3": 11.5}, "nearest_atom_to_that_site_now_A": 2.08, "Ru_to_that_A": 5.7, "over_the_lowest_form_eV": {"r²SCAN": 0.06}}, {"form": "C", "Ru": {"neighbours_A": {"Si": [2.32, 2.33, 2.37, 2.38, 2.41, 2.43], "Ni": [2.69, 2.7, 2.74]}, "next_atom_beyond_those_A": 3.22, "Voronoi_volume_A3": 12.5, "from_the_nearest_Ni_site_A": 0.08, "Bader_charge_e": -1.08}, "emptiest_Ni_site_before_it_was_emptied": {"neighbours_A": {"Si": [2.26, 2.31, 2.31, 2.36, 2.39, 2.39], "Ni": [2.64, 2.64, 2.69, 2.69]}, "next_atom_beyond_those_A": 3.34, "Voronoi_volume_A3": 11.5}, "nearest_atom_to_that_site_now_A": 2.15, "Ru_to_that_A": 2.61, "over_the_lowest_form_eV": {"r²SCAN": 0.15}}], "main_hops": [{"hop": 1, "between_forms": ["C", "C"], "atoms_that_move_A": [["Ru", 2.53]], "Ru_at_the_top": {"neighbours_A": {"Si": [2.2, 2.32, 2.34]}, "next_atom_beyond_those_A": 2.58, "Voronoi_volume_A3": 14.1, "Bader_charge_e": -0.91}, "top_over_its_two_ends_eV": {"r²SCAN": [2.86, 2.86]}, "top_over_the_lowest_form_eV": {"r²SCAN": 3.01}}], "lowest_route_in_any_direction": {"hops_in_a_repeat": 14, "repeat_A": 3.35, "highest_hop": 1, "migration_barrier_eV": {"r²SCAN": 3.01, "PBEsol": 2.81, "RPBE": 2.64}}}], "at_the_boundary": [{"defect": "Ru in place of Ni, with one Ni vacancy", "searched": {"PET-MAD": {"starts": 83, "forms": 97, "paths": 229}, "r²SCAN": {"forms": 27, "paths": 7, "further_tops_looked_at": 3}}, "forms": [{"form": "A", "Ru": {"height_A": 2.56, "neighbours_A": {"Si": [2.33, 2.34, 2.37, 2.39, 2.43, 2.43], "Ni": [2.7, 2.73, 2.77, 2.84, 2.91]}, "next_atom_beyond_those_A": 3.47, "Voronoi_volume_A3": 12.2, "from_the_nearest_Ni_site_A": 0.13, "Bader_charge_e": -1.03}, "emptiest_Ni_site_before_it_was_emptied": {"height_A": 0.0, "neighbours_A": {"Si": [2.24, 2.24, 2.31, 2.31, 2.36, 2.36], "Ni": [2.6, 2.64, 2.64]}, "next_atom_beyond_those_A": 3.07, "Voronoi_volume_A3": 11.2}, "nearest_atom_to_that_site_now_A": 1.95, "Ru_to_that_A": 4.04, "over_the_lowest_form_eV": {"r²SCAN": 0.0}}, {"form": "B", "Ru": {"height_A": 0.0, "neighbours_A": {"Si": [2.35, 2.35, 2.37, 2.37, 2.49, 2.49], "Ni": [2.7, 2.7, 2.86, 2.86]}, "next_atom_beyond_those_A": 3.5, "Voronoi_volume_A3": 12.8, "from_the_nearest_Ni_site_A": 0.07, "Bader_charge_e": -0.92}, "emptiest_Ni_site_before_it_was_emptied": {"height_A": 0.0, "neighbours_A": {"Si": [2.24, 2.24, 2.31, 2.31, 2.36, 2.36], "Ni": [2.6, 2.64, 2.64]}, "next_atom_beyond_those_A": 3.07, "Voronoi_volume_A3": 11.2}, "nearest_atom_to_that_site_now_A": 1.99, "Ru_to_that_A": 2.53, "over_the_lowest_form_eV": {"r²SCAN": 0.02}}, {"form": "C", "Ru": {"height_A": 0.0, "neighbours_A": {"Si": [2.37, 2.37, 2.39, 2.4, 2.51, 2.51], "Ni": [2.69, 2.69, 2.7, 2.91, 2.91]}, "next_atom_beyond_those_A": 3.41, "Voronoi_volume_A3": 12.6, "from_the_nearest_Ni_site_A": 0.02, "Bader_charge_e": -0.76}, "emptiest_Ni_site_before_it_was_emptied": {"height_A": 0.0, "neighbours_A": {"Si": [2.24, 2.24, 2.31, 2.31, 2.36, 2.36], "Ni": [2.6, 2.64, 2.64]}, "next_atom_beyond_those_A": 3.07, "Voronoi_volume_A3": 11.2}, "nearest_atom_to_that_site_now_A": 2.02, "Ru_to_that_A": 3.87, "over_the_lowest_form_eV": {"r²SCAN": 0.04}}, {"form": "D", "Ru": {"height_A": 0.0, "neighbours_A": {"Si": [2.31, 2.31, 2.32, 2.32, 2.42, 2.43], "Ni": [2.71, 2.72, 2.97, 2.97]}, "next_atom_beyond_those_A": 3.62, "Voronoi_volume_A3": 12.7, "from_the_nearest_Ni_site_A": 0.19, "Bader_charge_e": -1.25}, "emptiest_Ni_site_before_it_was_emptied": {"height_A": 0.0, "neighbours_A": {"Si": [2.32, 2.32, 2.34, 2.34, 2.52, 2.52], "Ni": [2.6, 2.64, 2.64, 2.91, 2.91]}, "next_atom_beyond_those_A": 3.45, "Voronoi_volume_A3": 12.0}, "nearest_atom_to_that_site_now_A": 2.24, "Ru_to_that_A": 2.41, "over_the_lowest_form_eV": {"r²SCAN": 0.05}}, {"form": "E", "Ru": {"height_A": 3.13, "neighbours_A": {"Si": [2.33, 2.34, 2.38, 2.39, 2.41, 2.43]}, "next_atom_beyond_those_A": 2.68, "Voronoi_volume_A3": 12.2, "from_the_nearest_Ni_site_A": 0.15, "Bader_charge_e": -1.02}, "emptiest_Ni_site_before_it_was_emptied": {"height_A": 2.69, "neighbours_A": {"Si": [2.22, 2.3, 2.33, 2.36, 2.38, 2.38], "Ni": [2.62, 2.66, 2.73]}, "next_atom_beyond_those_A": 2.91, "Voronoi_volume_A3": 11.6}, "nearest_atom_to_that_site_now_A": 2.0, "Ru_to_that_A": 3.69, "over_the_lowest_form_eV": {"r²SCAN": 0.07}}, {"form": "F", "Ru": {"height_A": 0.01, "neighbours_A": {"Si": [2.33, 2.35, 2.36, 2.37, 2.41, 2.51], "Ni": [2.67, 2.67, 2.85, 2.9]}, "next_atom_beyond_those_A": 3.42, "Voronoi_volume_A3": 12.3, "from_the_nearest_Ni_site_A": 0.03, "Bader_charge_e": -1.04}, "emptiest_Ni_site_before_it_was_emptied": {"height_A": 0.0, "neighbours_A": {"Si": [2.24, 2.24, 2.31, 2.31, 2.36, 2.36], "Ni": [2.6, 2.64, 2.64]}, "next_atom_beyond_those_A": 3.07, "Voronoi_volume_A3": 11.2}, "nearest_atom_to_that_site_now_A": 2.0, "Ru_to_that_A": 2.66, "over_the_lowest_form_eV": {"r²SCAN": 0.16}}, {"form": "G", "Ru": {"height_A": 0.01, "neighbours_A": {"Si": [2.31, 2.31, 2.31, 2.36, 2.4, 2.41], "Ni": [2.61, 2.7, 2.98, 2.98]}, "next_atom_beyond_those_A": 3.66, "Voronoi_volume_A3": 12.2, "from_the_nearest_Ni_site_A": 0.14, "Bader_charge_e": -1.32}, "emptiest_Ni_site_before_it_was_emptied": {"height_A": 0.0, "neighbours_A": {"Si": [2.32, 2.32, 2.34, 2.34, 2.52, 2.52], "Ni": [2.6, 2.64, 2.64, 2.91, 2.91]}, "next_atom_beyond_those_A": 3.45, "Voronoi_volume_A3": 12.0}, "nearest_atom_to_that_site_now_A": 2.18, "Ru_to_that_A": 2.68, "over_the_lowest_form_eV": {"r²SCAN": 0.27}}], "main_hops": [{"hop": 1, "between_forms": ["F", "G"], "atoms_that_move_A": [["Ru", 2.7]], "Ru_at_the_top": {"height_A": 0.77, "neighbours_A": {"Si": [2.26, 2.29, 2.33, 2.48, 2.48]}, "next_atom_beyond_those_A": 2.82, "Voronoi_volume_A3": 14.6, "Bader_charge_e": -1.07}, "top_over_its_two_ends_eV": {"r²SCAN": [2.41, 2.3]}, "top_over_the_lowest_form_eV": {"r²SCAN": 2.57}}, {"hop": 2, "between_forms": ["B", "D"], "atoms_that_move_A": [["Ru", 2.35]], "Ru_at_the_top": {"height_A": 0.25, "neighbours_A": {"Si": [2.21, 2.33, 2.37, 2.48, 2.69], "Ni": [2.65, 2.79, 2.81]}, "next_atom_beyond_those_A": 2.9, "Voronoi_volume_A3": 13.9, "Bader_charge_e": -0.87}, "top_over_its_two_ends_eV": {"r²SCAN": [2.65, 2.62]}, "top_over_the_lowest_form_eV": {"r²SCAN": 2.67}}], "lowest_route_along_[100]": {"hops_in_a_repeat": 10, "repeat_A": {"[100]": 5.11, "[01-1]": 0.0}, "highest_hop": 1, "migration_barrier_eV": {"r²SCAN": 2.57, "PBEsol": 2.61, "RPBE": 2.39}}, "lowest_route_along_[01-1]": {"hops_in_a_repeat": 22, "repeat_A": {"[100]": 5.11, "[01-1]": 6.5}, "highest_hop": 2, "migration_barrier_eV": {"r²SCAN": 2.67, "PBEsol": 2.61, "RPBE": 2.39}}}], "result": {"in the perfect crystal": {"migration_barrier_eV": {"r²SCAN": 3.01, "PBEsol": 2.81, "RPBE": 2.64}}, "along [100]": {"migration_barrier_eV": {"r²SCAN": 2.57, "PBEsol": 2.61, "RPBE": 2.39}}, "along [01-1]": {"migration_barrier_eV": {"r²SCAN": 2.67, "PBEsol": 2.61, "RPBE": 2.39}}, "segregation_energy_eV_negative_if_bound": {"r²SCAN": -0.25, "PBEsol": -0.32, "RPBE": -0.26}, "easiest_top_over_the_lowest_state_in_the_perfect_crystal_eV": {"r²SCAN": 2.32, "PBEsol": 2.29, "RPBE": 2.13}, "easiest_direction_less_the_perfect_crystal_eV": {"r²SCAN": -0.44, "PBEsol": -0.2, "RPBE": -0.24}, "agreement": "The methods agree on the sign. In r²SCAN, PBEsol and RPBE the migration barrier is lower along the boundary. They span 0.24 eV, or 55% of the largest.", "with_the_segregation_energy_counted": {"about": "That difference plus the segregation energy is the change in the activation energy of the flux that this defect carries, while it's dilute and in equilibrium with the perfect crystal. A strongly bound one soon fills its sites, and then gains less. Another defect may carry more.", "easiest_direction_less_the_perfect_crystal_eV": {"r²SCAN": -0.68, "PBEsol": -0.52, "RPBE": -0.51}, "agreement": "The methods agree on the sign. In r²SCAN, PBEsol and RPBE that flux has a lower activation energy along the boundary. They span 0.17 eV, or 25% of the largest."}, "log10_rates": {"about": "The common logarithm of (kT/h) exp(−E/kT), per second, with that migration barrier as E. The prefactor is assumed, and entropies and correlation are left out, so it may be off by a few powers of ten. It's for a defect that is already there.", "at_100_C": {"easiest direction": {"r²SCAN": -21.8, "PBEsol": -22.4, "RPBE": -19.4, "spread": 3.0}, "perfect crystal": {"r²SCAN": -27.8, "PBEsol": -25.1, "RPBE": -22.8, "spread": 5.0}}, "at_400_C": {"easiest direction": {"r²SCAN": -6.1, "PBEsol": -6.4, "RPBE": -4.7, "spread": 1.7}, "perfect crystal": {"r²SCAN": -9.4, "PBEsol": -7.9, "RPBE": -6.6, "spread": 2.8}}}}, "structures": {"of": "Ru in place of Ni, with one Ni vacancy, at the boundary, relaxed in r²SCAN", "cell_A": [[5.111, 6.4961, 0.0], [-5.111, 6.4961, 0.0], [0.0, 0.0, 28.746]], "boundary_at_z_A": 14.37, "symbols": "Si Si Si Si Si Si Si Si Si Si Si Si Si Si Si Si Ni Ni Ni Ni Ni Ni Ni Ni Si Si Si Si Si Si Si Si Si Si Si Si Si Si Si Si Si Si Si Si Si Si Si Si Si Si Si Si Si Si Si Si Si Si Si Si Si Si Si Si Si Si Si Si Si Si Si Si Si Si Si Si Si Si Si Si Si Si Si Si Si Si Si Si Ni Ni Ni Ni Ni Ni Ni Ni Ni Ni Ni Ni Ni Ni Ni Ni Ni Ni Ni Ni Ni Ni Ni Ni Ni Ni Ni Ni Ni Ni Ni Ni Ni Ni Ni Ni Ni Ni Ni Ni Ni Ni Ni Ni Ni Ni Ni Ni Ni Ni Ni Ni Ni Ni Ni Ni Ni Ni Ni Ni Ni Ni Ni Ni Ni Ni Ni Ni Ni Ni Ru", "lowest_form_A": [[4.71, 0.76, 0.95], [0.4, 4.01, 0.95], [2.26, 5.54, 1.96], [2.85, 2.29, 1.96], [4.82, 2.29, 26.79], [0.29, 5.54, 26.79], [2.96, 0.76, 27.8], [2.15, 4.01, 27.8], [4.71, 7.26, 0.95], [0.4, 10.51, 0.95], [2.26, 12.04, 1.96], [2.85, 8.79, 1.96], [4.82, 8.79, 26.79], [0.29, 12.04, 26.79], [2.96, 7.26, 27.8], [2.15, 10.51, 27.8], [1.28, 5.98, 0.0], [3.83, 2.73, 0.0], [3.83, 5.33, 0.0], [1.28, 2.09, 0.0], [1.28, 12.48, 0.0], [3.83, 9.23, 0.0], [3.83, 11.83, 0.0], [1.28, 8.58, 0.0], [0.35, 5.6, 3.86], [4.76, 2.35, 3.86], [2.93, 4.01, 4.8], [2.19, 0.76, 4.8], [4.76, 4.07, 6.72], [0.36, 0.82, 6.71], [2.94, 5.7, 7.7], [2.19, 2.45, 7.69], [4.76, 5.75, 9.64], [0.38, 2.51, 9.62], [2.24, 4.15, 10.56], [2.9, 0.92, 10.56], [0.27, 4.19, 12.43], [4.83, 0.97, 12.44], [2.09, 5.71, 13.44], [2.98, 2.46, 13.46], [0.42, 5.72, 15.35], [4.77, 2.53, 15.32], [2.86, 0.97, 16.34], [2.26, 4.18, 16.34], [4.77, 0.88, 18.2], [0.31, 4.14, 18.19], [2.17, 2.49, 19.14], [2.93, 5.74, 19.15], [0.36, 2.44, 21.06], [4.74, 5.68, 21.06], [2.19, 0.81, 22.03], [2.91, 4.05, 22.02], [0.36, 0.74, 23.95], [4.74, 3.99, 23.95], [2.9, 2.34, 24.89], [2.21, 5.59, 24.89], [0.35, 12.09, 3.86], [4.76, 8.84, 3.86], [2.93, 10.5, 4.8], [2.19, 7.25, 4.8], [4.76, 10.56, 6.73], [0.36, 7.32, 6.72], [2.92, 12.2, 7.69], [2.19, 8.94, 7.69], [4.74, 12.26, 9.59], [0.38, 9.0, 9.62], [2.2, 10.67, 10.55], [2.9, 7.4, 10.57], [0.39, 10.68, 12.69], [4.83, 7.53, 12.43], [2.19, 12.13, 13.51], [2.88, 9.06, 13.45], [0.4, 12.13, 15.26], [4.7, 8.92, 15.29], [2.82, 7.43, 16.3], [2.22, 10.68, 16.12], [4.76, 7.4, 18.18], [0.36, 10.64, 18.2], [2.17, 8.99, 19.13], [2.9, 12.23, 19.11], [0.36, 8.92, 21.06], [4.73, 12.18, 21.05], [2.19, 7.3, 22.03], [2.91, 10.55, 22.03], [0.36, 7.24, 23.94], [4.74, 10.49, 23.95], [2.9, 8.84, 24.89], [2.21, 12.09, 24.89], [1.22, 0.97, 2.69], [3.89, 4.21, 2.69], [3.8, 0.42, 3.07], [1.32, 3.67, 3.07], [3.87, 5.95, 5.61], [1.25, 2.71, 5.6], [3.8, 2.12, 5.95], [1.32, 5.37, 5.95], [1.25, 4.4, 8.48], [3.88, 1.15, 8.48], [1.31, 0.57, 8.79], [3.81, 3.8, 8.8], [1.18, 6.08, 11.3], [3.91, 2.8, 11.34], [1.36, 2.3, 11.73], [3.85, 0.49, 14.4], [1.26, 3.73, 14.39], [1.29, 1.13, 14.38], [3.79, 4.38, 14.42], [3.89, 5.52, 17.04], [1.2, 2.27, 17.03], [1.32, 6.06, 17.45], [3.8, 2.82, 17.46], [1.23, 0.55, 19.95], [3.86, 3.79, 19.95], [1.3, 4.38, 20.27], [3.79, 1.13, 20.27], [3.87, 2.11, 22.8], [1.23, 5.36, 22.8], [3.79, 5.94, 23.14], [1.31, 2.69, 23.14], [3.87, 0.42, 25.67], [1.24, 3.66, 25.67], [1.34, 0.96, 26.05], [3.77, 4.21, 26.05], [1.22, 7.46, 2.7], [3.89, 10.71, 2.7], [3.8, 6.91, 3.08], [1.32, 10.16, 3.07], [3.87, 12.45, 5.6], [1.24, 9.2, 5.6], [3.8, 8.62, 5.94], [1.32, 11.87, 5.94], [1.24, 10.89, 8.46], [3.88, 7.65, 8.48], [1.33, 7.06, 8.8], [3.8, 10.31, 8.8], [1.3, 12.6, 11.36], [3.86, 9.36, 11.3], [3.78, 12.04, 11.71], [1.34, 8.81, 11.74], [3.81, 6.97, 14.34], [1.27, 7.65, 14.39], [3.86, 10.88, 14.43], [3.86, 12.0, 17.01], [1.22, 8.79, 17.01], [1.3, 12.57, 17.41], [3.76, 9.32, 17.39], [1.24, 7.04, 19.95], [3.86, 10.29, 19.94], [1.31, 10.87, 20.28], [3.79, 7.63, 20.27], [3.87, 8.6, 22.8], [1.24, 11.85, 22.81], [3.79, 12.43, 23.14], [1.31, 9.19, 23.14], [3.87, 6.91, 25.67], [1.24, 10.16, 25.67], [1.34, 7.46, 26.05], [3.77, 10.71, 26.05], [3.8, 5.52, 11.82]], "top_of_the_easiest_route_A": [[4.71, 0.76, 0.95], [0.4, 4.01, 0.95], [2.26, 5.54, 1.96], [2.85, 2.29, 1.96], [4.82, 2.29, 26.79], [0.29, 5.54, 26.79], [2.96, 0.76, 27.8], [2.15, 4.01, 27.8], [4.71, 7.26, 0.95], [0.4, 10.51, 0.95], [2.26, 12.04, 1.96], [2.85, 8.79, 1.96], [4.82, 8.79, 26.79], [0.29, 12.04, 26.79], [2.96, 7.26, 27.8], [2.15, 10.51, 27.8], [1.28, 5.98, 0.0], [3.83, 2.73, 0.0], [3.83, 5.33, 0.0], [1.28, 2.09, 0.0], [1.28, 12.48, 0.0], [3.83, 9.23, 0.0], [3.83, 11.83, 0.0], [1.28, 8.58, 0.0], [0.34, 5.59, 3.84], [4.77, 2.34, 3.84], [2.92, 3.97, 4.8], [2.19, 0.72, 4.79], [4.76, 4.03, 6.7], [0.37, 0.77, 6.72], [2.92, 5.64, 7.66], [2.2, 2.39, 7.67], [4.75, 5.68, 9.6], [0.35, 2.46, 9.55], [2.19, 4.05, 10.48], [2.92, 0.8, 10.56], [0.27, 4.09, 12.48], [5.06, 0.85, 12.66], [2.15, 5.82, 13.5], [2.82, 3.38, 13.04], [0.32, 5.81, 15.38], [4.57, 2.4, 15.11], [2.76, 0.95, 16.06], [2.21, 4.3, 16.44], [4.71, 0.97, 18.18], [0.34, 4.2, 18.25], [2.21, 2.56, 19.14], [2.92, 5.81, 19.18], [0.36, 2.49, 21.07], [4.75, 5.75, 21.07], [2.19, 0.84, 22.03], [2.92, 4.09, 22.04], [0.36, 0.78, 23.95], [4.74, 4.02, 23.96], [2.9, 2.35, 24.9], [2.21, 5.6, 24.9], [0.35, 12.08, 3.84], [4.77, 8.83, 3.84], [2.93, 10.46, 4.79], [2.19, 7.21, 4.79], [4.74, 10.52, 6.7], [0.36, 7.27, 6.72], [2.92, 12.15, 7.68], [2.2, 8.88, 7.67], [4.74, 12.19, 9.63], [0.4, 8.95, 9.55], [2.26, 10.62, 10.54], [2.92, 7.28, 10.54], [0.36, 10.59, 12.39], [4.77, 7.36, 12.42], [2.1, 12.03, 13.48], [2.98, 8.97, 13.45], [0.43, 12.4, 15.31], [4.77, 8.92, 15.38], [2.88, 7.51, 16.41], [2.29, 10.73, 16.34], [4.79, 7.44, 18.22], [0.35, 10.69, 18.17], [2.15, 9.05, 19.13], [2.91, 12.29, 19.16], [0.36, 8.98, 21.07], [4.73, 12.23, 21.07], [2.19, 7.34, 22.03], [2.91, 10.59, 22.04], [0.36, 7.27, 23.95], [4.74, 10.51, 23.95], [2.9, 8.85, 24.9], [2.21, 12.1, 24.9], [1.22, 0.96, 2.69], [3.89, 4.21, 2.69], [3.8, 0.41, 3.07], [1.32, 3.66, 3.07], [3.87, 5.92, 5.58], [1.24, 2.66, 5.6], [3.8, 2.08, 5.93], [1.31, 5.33, 5.92], [1.23, 4.34, 8.42], [3.88, 1.09, 8.47], [1.32, 0.5, 8.82], [3.81, 3.75, 8.77], [1.24, 5.99, 11.34], [3.93, 2.72, 11.23], [3.72, 5.35, 11.72], [1.32, 2.16, 11.6], [1.21, 3.86, 14.5], [3.79, 4.54, 14.7], [3.91, 5.57, 17.11], [1.25, 2.34, 17.07], [1.29, 6.16, 17.49], [3.79, 2.86, 17.33], [1.24, 0.61, 19.95], [3.87, 3.86, 19.95], [1.32, 4.44, 20.31], [3.79, 1.2, 20.28], [3.87, 2.14, 22.81], [1.23, 5.39, 22.82], [3.8, 5.97, 23.16], [1.31, 2.72, 23.15], [3.87, 0.42, 25.68], [1.24, 3.67, 25.67], [1.34, 0.97, 26.06], [3.77, 4.22, 26.06], [1.22, 7.46, 2.69], [3.89, 10.7, 2.69], [3.8, 6.91, 3.07], [1.32, 10.15, 3.07], [3.87, 12.41, 5.6], [1.25, 9.16, 5.59], [3.8, 8.57, 5.92], [1.32, 11.83, 5.92], [1.25, 10.84, 8.45], [3.87, 7.57, 8.45], [1.32, 6.99, 8.79], [3.79, 10.26, 8.78], [1.23, 12.51, 11.37], [3.87, 9.24, 11.32], [3.8, 11.99, 11.77], [1.38, 8.7, 11.63], [3.83, 7.08, 14.43], [1.24, 10.2, 14.44], [1.33, 7.67, 14.54], [3.84, 10.86, 14.44], [3.88, 12.08, 17.07], [1.17, 8.82, 16.99], [1.35, 12.65, 17.39], [3.79, 9.38, 17.49], [1.22, 7.11, 19.95], [3.85, 10.34, 19.97], [1.3, 10.92, 20.29], [3.79, 7.69, 20.29], [3.87, 8.64, 22.81], [1.23, 11.88, 22.82], [3.79, 12.47, 23.16], [1.31, 9.22, 23.15], [3.87, 6.92, 25.68], [1.24, 10.17, 25.67], [1.34, 7.46, 26.06], [3.77, 10.71, 26.06], [3.03, 1.17, 13.61]]}, "run_times": ["search for forms and paths on the learned potential PET-MAD (159 atoms): 2,564 s on 16 vCPUs (AMD EPYC).", "r²SCAN relaxations of forms, paths and saddles in the DFT code, 12 runs (159 atoms): 12 to 115 s each on one H100.", "force constants on the learned potential PET-MAD, from which DFT's optimiser starts, 11 runs (159 atoms): 42 to 245 s each on 8 vCPUs (AMD EPYC, Intel Xeon).", "search for forms and paths on the learned potential PET-MAD, 10 runs (95 to 159 atoms): 3 to 834 s each on 8 vCPUs (AMD EPYC, Intel Xeon).", "r²SCAN single point, with a search for lower electronic states, in the DFT code, 9 runs (159 atoms): 44 to 56 s each on one H100.", "PBEsol stresses of the perfect crystal, for its lattice, in the DFT code (8 atoms): 54 s on 16 vCPUs (AMD EPYC).", "PBEsol single point, with a search for lower electronic states, in the DFT code, 4 runs (159 atoms): 22 to 27 s each on one H100.", "RPBE stresses of the perfect crystal, for its lattice, in the DFT code (8 atoms): 49 s on 16 vCPUs (AMD EPYC).", "RPBE single point, with a search for lower electronic states, in the DFT code, 5 runs (159 to 160 atoms): 20 to 26 s each on one H100.", "r²SCAN single point, with a search for lower electronic states, in the DFT code (160 atoms): 42 s on one H200.", "PBEsol single point, with a search for lower electronic states, in the DFT code (160 atoms): 29 s on one H200.", "r²SCAN relaxations of forms, paths and saddles in the DFT code, 9 runs (95 atoms): 318 to 560 s each on 8 vCPUs (AMD EPYC 9755).", "r²SCAN single point, with a search for lower electronic states, in the DFT code, 5 runs (95 to 96 atoms): 413 to 645 s each on 8 vCPUs (AMD EPYC, AMD EPYC 9755).", "PBEsol single point, with a search for lower electronic states, in the DFT code, 3 runs (95 to 96 atoms): 172 to 243 s each on 8 vCPUs (AMD EPYC, AMD EPYC 9755).", "RPBE single point, with a search for lower electronic states, in the DFT code, 3 runs (95 to 96 atoms): 156 to 296 s each on 8 vCPUs (AMD EPYC, AMD EPYC 9755)."]}